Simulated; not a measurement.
{"series": "Thermal ALD from RuCp2 and NH3", "what_changes": "the film or its face", "about": "These values are gathered from the members' own records, and the series may have further members that aren't given here. A pair of members is compared in the methods that have both. The methods disagree on it if two put it in opposite orders, each by more than any stated margin, and it's otherwise too close to tell if one is within that margin. Signs are counted likewise. A percentage is null where the mean size is within the margin. Agreement between methods doesn't show that they're right.", "quantities": [{"quantity": "the lowest temperature at which the film grows, limited or not, in K", "methods_and_checks": ["Our own mean-field simulations of thermal ALD on one face of the film, every 25 °C from 50 to 650 °C, with rate constants from plane-wave DFT: rev-vdW-DF2's structures and vibrations, and each functional's single points. Doses are 10 Pa of the precursor for 2 s and 100 Pa of each co-reactant for 10 s. optB88-vdW is close kin to rev-vdW-DF2, and RPBE has no dispersion, which can give a molecule a false barrier to landing. The model has only the film's own surface and buries free carbon only where a quantity says so, so it can miss the decomposition that ends a real window. It assumes that by-products never return, so that an uphill cycle can run, that a dose of Si or B limits itself, and that just one layer of a compound film can react in a cycle, and mixes freely. It also assumes that H and a co-reactant's own species don't crowd the precursor's, though in DFT's layers they do. Many windows rest on that, so a note gives rev-vdW-DF2's value with shared crowding where it differs. Each cycle has its own list of steps, whose choice can change a carbon-bearing precursor's growth hundreds of times, and decide whether there is any. A full layer can jam, since a step's products need their whole size in it, which can give a false lack of growth. Growth can be very sensitive to those sizes: making one residue 7% smaller cut one cycle's a hundredfold, and giving fragments that differ only in H their own sizes, in place of one, moved some onsets by over 200 K, in several functionals alike. Growth counts as the film's where it's near its composition, the precursor doesn't go on depositing with its residues, and no one foreign solid stays favoured, with over one atom a nm² of its foreign elements on the face, through all the doses (in unlimited growth, the precursor's) of the last cycle, or of most of the last ones where they swing. One usually is after some dose, so a real film may be impure. Growth doesn't count as self-limited where a longer dose of the precursor, or of a co-reactant with Al or Zn, was found to raise the deposit steeply, to several layers. All four functionals put every checked deposition from a halide, a carbonyl or RuO4 too far uphill, by about half of its enthalpy's mean size, so a lack of growth, or etching, may be false even where they agree. This model missed our pass mark against published processes (70% of each outcome right, and temperatures within 50 K, better than guessing their median and 75% in order). So did an earlier version, whose cases guided its changes. It ran at its own doses, on flat faces, and is fitted to no case, but wasn't built blind to any. Growth counted, self-limited or not, at any temperature that the paper tried, unless one foreign solid stayed favoured. The figures are rev-vdW-DF2's. Its new cases are too few for a pass. Of 6 processes that grew the metal, it grew it in 3, but all of those are just old cases with one more dose. In 6 that grew an oxide or a nitride, it grew no metal, but nothing else either. For 7 precursors, its temperatures of decomposition were a mean 219 K from the published ones (42% of the absolute temperature; +162 K with its sign), or 120 K (23%; +40 K) if their carbon can become graphite, against 85 K for guessing their median. Many of the published ones are only upper bounds, and one is disputed. On the old cases, which are no test of the changes, it grew the metal in 19 of the 24 that did (RPBE in 4, and rev-vdW-DF2 in 2 if every adsorbate crowds every other), and wrongly in 3 of the 11 that didn't. It was off by 78 K (16%; +58 K) in 18 lowest reported temperatures of growth, against 47 K for guessing, and by 267 K (50%; +255 K) in 8 of decomposition, or 126 K (24%; +37 K) with graphite, against 86 K. Temperatures outside 50 to 650 °C count as those ends, and without graphite 9 of the 15 precursors didn't decompose below 650 °C. Most of the processes that grew the metal burn the ligands of Ru, Rh or Ir, and none confirms the model's growth from a chloride, or of a silicide or an aluminide. The model also missed our pass mark on published processes for Co, Cu, Ni, Pt, W and four nitrides, with no silicide or aluminide among them. They were listed beforehand, but the model was then changed after runs on closely related cycles, and a few weren't calculated. In rev-vdW-DF2 it grew the metal in 13 of 15 that did (7 if every adsorbate crowds every other, and 4 in RPBE), though two of those were only a Cu precursor's own decomposition. The count stayed at 13 until more of nitrogen's steps were added, which made it 14, but that came after these results had been seen, so the gain is no test. It grew the metal in just 2 of 12 more that had been set aside as poorer tests. It grew a conducting nitride in 2 of 10 that did, and only from 450 °C. Of 28 that gave an oxide, another nitride or nothing, it wrongly grew the conductor in 11 (4 with that crowding), and nothing in 14. With O₂ or O₃ as the only co-reactant, all 12 processes of Co, Cu, Ni and W really gave oxides, but it gave the metal in 7. It was off by a mean 122 K (23% of the absolute temperature; +89 K with its sign) in 11 lowest reported temperatures of growth, most of all on the nitrides, against 79 K for guessing their median. In 11 temperatures of decomposition, many only bounds and none on Cu or Ni, it was off by 264 K (51%; +264 K), or 135 K (26%; +84 K) with graphite, against 66 K. Those figures count as 650 °C the 2 that didn't grow below that, and the 7 that didn't decompose (1 with graphite)."], "members": [{"member": "Ru(0001)", "note": "None up to 923 K in RPBE. With shared crowding, none. The cycles already deposit from 723 K in rev-vdW-DF2 (solid C), 773 K in r²SCAN+rVV10 (solid C) and 723 K in optB88-vdW (solid C), and only the favouring of that solid keeps this from counting. How much of it would form wasn't calculated. The precursor's carbon has no sink in the model's main runs, so any that stays shuts the face, and limits the growth by assumption. A lack of deposition by the precursor alone, or a window's upper end, is therefore no sign that it's stable. In the other limit, if its carbon can also become graphite with no barrier, which may be too easy, the precursor alone first goes on depositing at 375 °C in rev-vdW-DF2. Only bare C atoms and chains become graphite, so any other fragments can jam the face, and delay that by over 100 K. At 400 and 500 °C in rev-vdW-DF2; 550 °C in r²SCAN+rVV10; 400 and 475 °C in optB88-vdW the cycles don't settle, but swing, and their mean is given. Such swings need the model's uniform layer, and may not be real.", "rev-vdW-DF2": 773.0, "r²SCAN+rVV10": 823.0, "optB88-vdW": 748.0}, {"member": "Ru(10-11)", "note": "None up to 923 K in RPBE. With shared crowding, none. The cycles already deposit from 648 K in rev-vdW-DF2 (solid C), 673 K in r²SCAN+rVV10 (solid C) and 673 K in optB88-vdW (solid C), and only the favouring of that solid keeps this from counting. How much of it would form wasn't calculated. At 400 °C rev-vdW-DF2 favours solid C after RuCp2, by 0.86 eV an atom. The model keeps such atoms on top, for another dose to remove, so a real film may be less pure, or that solid. The precursor's carbon has no sink in the model's main runs, so any that stays shuts the face, and limits the growth by assumption. A lack of deposition by the precursor alone, or a window's upper end, is therefore no sign that it's stable. In the other limit, if its carbon can also become graphite with no barrier, which may be too easy, the precursor alone first goes on depositing at 325 °C in rev-vdW-DF2. Only bare C atoms and chains become graphite, so any other fragments can jam the face, and delay that by over 100 K.", "rev-vdW-DF2": 673.0, "r²SCAN+rVV10": 698.0, "optB88-vdW": 698.0}, {"member": "Ru(10-15)", "note": "With shared crowding, 898 K. The cycles already deposit from 748 K in rev-vdW-DF2 (solid C) and 723 K in optB88-vdW (solid C), and only the favouring of that solid keeps this from counting. How much of it would form wasn't calculated. In the model all sites are alike, and each fragment and top has the best place that was found, so on this face every site can act as the step's edge, and the terraces have no paths of their own. As the precursor lands, a ligand already lets go of much of its hold on the metal, so its binding includes that, and its first barriers aren't those of the whole molecule. Whether a search finds such a form is partly chance, and can make similar precursors' binding differ by over 2 eV. The precursor's carbon has no sink in the model's main runs, so any that stays shuts the face, and limits the growth by assumption. A lack of deposition by the precursor alone, or a window's upper end, is therefore no sign that it's stable. In the other limit, if its carbon can also become graphite with no barrier, which may be too easy, the precursor alone first goes on depositing at 300 °C in rev-vdW-DF2. Only bare C atoms and chains become graphite, so any other fragments can jam the face, and delay that by over 100 K.", "rev-vdW-DF2": 773.0, "r²SCAN+rVV10": 773.0, "optB88-vdW": 748.0, "RPBE": 698.0}], "agreement": {"margin": 25.0, "all methods but RPBE": {"on_each_member's_sign": {"agree": 3, "disagree": 0}, "on_each_pair's_order": {"agree": 2, "disagree": 0, "too_close_to_tell": 1}}, "all methods": {"on_each_member's_sign": {"agree": 3, "disagree": 0}, "on_each_pair's_order": {"agree": 2, "disagree": 0, "too_close_to_tell": 1}}, "r²SCAN+rVV10 against rev-vdW-DF2": {"on_each_member's_sign": {"agree": 3, "disagree": 0}, "on_each_pair's_order": {"agree": 2, "disagree": 0, "too_close_to_tell": 1}, "mean_difference": 25.0, "mean_absolute_difference_as_percent_of_the_mean_size": 3.4, "mean_absolute_difference_in_changes_between_members_as_percent_of_their_mean_size": 50.0}, "optB88-vdW against rev-vdW-DF2": {"on_each_member's_sign": {"agree": 3, "disagree": 0}, "on_each_pair's_order": {"agree": 2, "disagree": 0, "too_close_to_tell": 1}, "mean_difference": -8.33, "mean_absolute_difference_as_percent_of_the_mean_size": 3.4, "mean_absolute_difference_in_changes_between_members_as_percent_of_their_mean_size": 50.0}}}, {"quantity": "the lowest temperature at which one dose of the precursor by itself leaves a C atom a nm² in broken ligands, in K", "methods_and_checks": ["Our own mean-field simulations of thermal ALD on one face of the film, every 25 °C from 50 to 650 °C, with rate constants from plane-wave DFT: rev-vdW-DF2's structures and vibrations, and each functional's single points. Doses are 10 Pa of the precursor for 2 s and 100 Pa of each co-reactant for 10 s. optB88-vdW is close kin to rev-vdW-DF2, and RPBE has no dispersion, which can give a molecule a false barrier to landing. The model has only the film's own surface and buries free carbon only where a quantity says so, so it can miss the decomposition that ends a real window. It assumes that by-products never return, so that an uphill cycle can run, that a dose of Si or B limits itself, and that just one layer of a compound film can react in a cycle, and mixes freely. It also assumes that H and a co-reactant's own species don't crowd the precursor's, though in DFT's layers they do. Many windows rest on that, so a note gives rev-vdW-DF2's value with shared crowding where it differs. Each cycle has its own list of steps, whose choice can change a carbon-bearing precursor's growth hundreds of times, and decide whether there is any. A full layer can jam, since a step's products need their whole size in it, which can give a false lack of growth. Growth can be very sensitive to those sizes: making one residue 7% smaller cut one cycle's a hundredfold, and giving fragments that differ only in H their own sizes, in place of one, moved some onsets by over 200 K, in several functionals alike. Growth counts as the film's where it's near its composition, the precursor doesn't go on depositing with its residues, and no one foreign solid stays favoured, with over one atom a nm² of its foreign elements on the face, through all the doses (in unlimited growth, the precursor's) of the last cycle, or of most of the last ones where they swing. One usually is after some dose, so a real film may be impure. Growth doesn't count as self-limited where a longer dose of the precursor, or of a co-reactant with Al or Zn, was found to raise the deposit steeply, to several layers. All four functionals put every checked deposition from a halide, a carbonyl or RuO4 too far uphill, by about half of its enthalpy's mean size, so a lack of growth, or etching, may be false even where they agree. This model missed our pass mark against published processes (70% of each outcome right, and temperatures within 50 K, better than guessing their median and 75% in order). So did an earlier version, whose cases guided its changes. It ran at its own doses, on flat faces, and is fitted to no case, but wasn't built blind to any. Growth counted, self-limited or not, at any temperature that the paper tried, unless one foreign solid stayed favoured. The figures are rev-vdW-DF2's. Its new cases are too few for a pass. Of 6 processes that grew the metal, it grew it in 3, but all of those are just old cases with one more dose. In 6 that grew an oxide or a nitride, it grew no metal, but nothing else either. For 7 precursors, its temperatures of decomposition were a mean 219 K from the published ones (42% of the absolute temperature; +162 K with its sign), or 120 K (23%; +40 K) if their carbon can become graphite, against 85 K for guessing their median. Many of the published ones are only upper bounds, and one is disputed. On the old cases, which are no test of the changes, it grew the metal in 19 of the 24 that did (RPBE in 4, and rev-vdW-DF2 in 2 if every adsorbate crowds every other), and wrongly in 3 of the 11 that didn't. It was off by 78 K (16%; +58 K) in 18 lowest reported temperatures of growth, against 47 K for guessing, and by 267 K (50%; +255 K) in 8 of decomposition, or 126 K (24%; +37 K) with graphite, against 86 K. Temperatures outside 50 to 650 °C count as those ends, and without graphite 9 of the 15 precursors didn't decompose below 650 °C. Most of the processes that grew the metal burn the ligands of Ru, Rh or Ir, and none confirms the model's growth from a chloride, or of a silicide or an aluminide. The model also missed our pass mark on published processes for Co, Cu, Ni, Pt, W and four nitrides, with no silicide or aluminide among them. They were listed beforehand, but the model was then changed after runs on closely related cycles, and a few weren't calculated. In rev-vdW-DF2 it grew the metal in 13 of 15 that did (7 if every adsorbate crowds every other, and 4 in RPBE), though two of those were only a Cu precursor's own decomposition. The count stayed at 13 until more of nitrogen's steps were added, which made it 14, but that came after these results had been seen, so the gain is no test. It grew the metal in just 2 of 12 more that had been set aside as poorer tests. It grew a conducting nitride in 2 of 10 that did, and only from 450 °C. Of 28 that gave an oxide, another nitride or nothing, it wrongly grew the conductor in 11 (4 with that crowding), and nothing in 14. With O₂ or O₃ as the only co-reactant, all 12 processes of Co, Cu, Ni and W really gave oxides, but it gave the metal in 7. It was off by a mean 122 K (23% of the absolute temperature; +89 K with its sign) in 11 lowest reported temperatures of growth, most of all on the nitrides, against 79 K for guessing their median. In 11 temperatures of decomposition, many only bounds and none on Cu or Ni, it was off by 264 K (51%; +264 K), or 135 K (26%; +84 K) with graphite, against 66 K. Those figures count as 650 °C the 2 that didn't grow below that, and the 7 that didn't decompose (1 with graphite)."], "members": [{"member": "Ru(0001)", "note": "None up to 923 K in RPBE. Perhaps lower in rev-vdW-DF2, r²SCAN+rVV10 and optB88-vdW. The precursor's carbon has no sink in the model's main runs, so any that stays shuts the face, and limits the growth by assumption. A lack of deposition by the precursor alone, or a window's upper end, is therefore no sign that it's stable. In the other limit, if its carbon can also become graphite with no barrier, which may be too easy, the precursor alone first goes on depositing at 375 °C in rev-vdW-DF2. Only bare C atoms and chains become graphite, so any other fragments can jam the face, and delay that by over 100 K.", "rev-vdW-DF2": 323.0, "r²SCAN+rVV10": 323.0, "optB88-vdW": 323.0}, {"member": "Ru(10-11)", "note": "None up to 923 K in RPBE. Perhaps lower in rev-vdW-DF2, r²SCAN+rVV10 and optB88-vdW. The precursor's carbon has no sink in the model's main runs, so any that stays shuts the face, and limits the growth by assumption. A lack of deposition by the precursor alone, or a window's upper end, is therefore no sign that it's stable. In the other limit, if its carbon can also become graphite with no barrier, which may be too easy, the precursor alone first goes on depositing at 325 °C in rev-vdW-DF2. Only bare C atoms and chains become graphite, so any other fragments can jam the face, and delay that by over 100 K.", "rev-vdW-DF2": 323.0, "r²SCAN+rVV10": 323.0, "optB88-vdW": 323.0}, {"member": "Ru(10-15)", "note": "Perhaps lower in rev-vdW-DF2, r²SCAN+rVV10, optB88-vdW and RPBE. In the model all sites are alike, and each fragment and top has the best place that was found, so on this face every site can act as the step's edge, and the terraces have no paths of their own. As the precursor lands, a ligand already lets go of much of its hold on the metal, so its binding includes that, and its first barriers aren't those of the whole molecule. Whether a search finds such a form is partly chance, and can make similar precursors' binding differ by over 2 eV. The precursor's carbon has no sink in the model's main runs, so any that stays shuts the face, and limits the growth by assumption. A lack of deposition by the precursor alone, or a window's upper end, is therefore no sign that it's stable. In the other limit, if its carbon can also become graphite with no barrier, which may be too easy, the precursor alone first goes on depositing at 300 °C in rev-vdW-DF2. Only bare C atoms and chains become graphite, so any other fragments can jam the face, and delay that by over 100 K.", "rev-vdW-DF2": 323.0, "r²SCAN+rVV10": 323.0, "optB88-vdW": 323.0, "RPBE": 323.0}], "agreement": {"margin": 25.0, "all methods but RPBE": {"on_each_member's_sign": {"agree": 3, "disagree": 0}, "on_each_pair's_order": {"agree": 0, "disagree": 0, "too_close_to_tell": 3}}, "all methods": {"on_each_member's_sign": {"agree": 3, "disagree": 0}, "on_each_pair's_order": {"agree": 0, "disagree": 0, "too_close_to_tell": 3}}, "r²SCAN+rVV10 against rev-vdW-DF2": {"on_each_member's_sign": {"agree": 3, "disagree": 0}, "on_each_pair's_order": {"agree": 0, "disagree": 0, "too_close_to_tell": 3}, "mean_difference": 0.0, "mean_absolute_difference_as_percent_of_the_mean_size": 0.0, "mean_absolute_difference_in_changes_between_members_as_percent_of_their_mean_size": null}, "optB88-vdW against rev-vdW-DF2": {"on_each_member's_sign": {"agree": 3, "disagree": 0}, "on_each_pair's_order": {"agree": 0, "disagree": 0, "too_close_to_tell": 3}, "mean_difference": 0.0, "mean_absolute_difference_as_percent_of_the_mean_size": 0.0, "mean_absolute_difference_in_changes_between_members_as_percent_of_their_mean_size": null}}}, {"quantity": "the lowest temperature at which the precursor by itself goes on depositing if its carbon can also become graphite with no barrier, in K", "methods_and_checks": ["Our own mean-field simulations of thermal ALD on one face of the film, every 25 °C from 50 to 650 °C, with rate constants from plane-wave DFT: rev-vdW-DF2's structures and vibrations, and each functional's single points. Doses are 10 Pa of the precursor for 2 s and 100 Pa of each co-reactant for 10 s. optB88-vdW is close kin to rev-vdW-DF2, and RPBE has no dispersion, which can give a molecule a false barrier to landing. The model has only the film's own surface and buries free carbon only where a quantity says so, so it can miss the decomposition that ends a real window. It assumes that by-products never return, so that an uphill cycle can run, that a dose of Si or B limits itself, and that just one layer of a compound film can react in a cycle, and mixes freely. It also assumes that H and a co-reactant's own species don't crowd the precursor's, though in DFT's layers they do. Many windows rest on that, so a note gives rev-vdW-DF2's value with shared crowding where it differs. Each cycle has its own list of steps, whose choice can change a carbon-bearing precursor's growth hundreds of times, and decide whether there is any. A full layer can jam, since a step's products need their whole size in it, which can give a false lack of growth. Growth can be very sensitive to those sizes: making one residue 7% smaller cut one cycle's a hundredfold, and giving fragments that differ only in H their own sizes, in place of one, moved some onsets by over 200 K, in several functionals alike. Growth counts as the film's where it's near its composition, the precursor doesn't go on depositing with its residues, and no one foreign solid stays favoured, with over one atom a nm² of its foreign elements on the face, through all the doses (in unlimited growth, the precursor's) of the last cycle, or of most of the last ones where they swing. One usually is after some dose, so a real film may be impure. Growth doesn't count as self-limited where a longer dose of the precursor, or of a co-reactant with Al or Zn, was found to raise the deposit steeply, to several layers. All four functionals put every checked deposition from a halide, a carbonyl or RuO4 too far uphill, by about half of its enthalpy's mean size, so a lack of growth, or etching, may be false even where they agree. This model missed our pass mark against published processes (70% of each outcome right, and temperatures within 50 K, better than guessing their median and 75% in order). So did an earlier version, whose cases guided its changes. It ran at its own doses, on flat faces, and is fitted to no case, but wasn't built blind to any. Growth counted, self-limited or not, at any temperature that the paper tried, unless one foreign solid stayed favoured. The figures are rev-vdW-DF2's. Its new cases are too few for a pass. Of 6 processes that grew the metal, it grew it in 3, but all of those are just old cases with one more dose. In 6 that grew an oxide or a nitride, it grew no metal, but nothing else either. For 7 precursors, its temperatures of decomposition were a mean 219 K from the published ones (42% of the absolute temperature; +162 K with its sign), or 120 K (23%; +40 K) if their carbon can become graphite, against 85 K for guessing their median. Many of the published ones are only upper bounds, and one is disputed. On the old cases, which are no test of the changes, it grew the metal in 19 of the 24 that did (RPBE in 4, and rev-vdW-DF2 in 2 if every adsorbate crowds every other), and wrongly in 3 of the 11 that didn't. It was off by 78 K (16%; +58 K) in 18 lowest reported temperatures of growth, against 47 K for guessing, and by 267 K (50%; +255 K) in 8 of decomposition, or 126 K (24%; +37 K) with graphite, against 86 K. Temperatures outside 50 to 650 °C count as those ends, and without graphite 9 of the 15 precursors didn't decompose below 650 °C. Most of the processes that grew the metal burn the ligands of Ru, Rh or Ir, and none confirms the model's growth from a chloride, or of a silicide or an aluminide. The model also missed our pass mark on published processes for Co, Cu, Ni, Pt, W and four nitrides, with no silicide or aluminide among them. They were listed beforehand, but the model was then changed after runs on closely related cycles, and a few weren't calculated. In rev-vdW-DF2 it grew the metal in 13 of 15 that did (7 if every adsorbate crowds every other, and 4 in RPBE), though two of those were only a Cu precursor's own decomposition. The count stayed at 13 until more of nitrogen's steps were added, which made it 14, but that came after these results had been seen, so the gain is no test. It grew the metal in just 2 of 12 more that had been set aside as poorer tests. It grew a conducting nitride in 2 of 10 that did, and only from 450 °C. Of 28 that gave an oxide, another nitride or nothing, it wrongly grew the conductor in 11 (4 with that crowding), and nothing in 14. With O₂ or O₃ as the only co-reactant, all 12 processes of Co, Cu, Ni and W really gave oxides, but it gave the metal in 7. It was off by a mean 122 K (23% of the absolute temperature; +89 K with its sign) in 11 lowest reported temperatures of growth, most of all on the nitrides, against 79 K for guessing their median. In 11 temperatures of decomposition, many only bounds and none on Cu or Ni, it was off by 264 K (51%; +264 K), or 135 K (26%; +84 K) with graphite, against 66 K. Those figures count as 650 °C the 2 that didn't grow below that, and the 7 that didn't decompose (1 with graphite)."], "members": [{"member": "Ru(0001)", "note": "No temperature can be given in RPBE. With shared crowding, 623 K. The precursor's carbon has no sink in the model's main runs, so any that stays shuts the face, and limits the growth by assumption. A lack of deposition by the precursor alone, or a window's upper end, is therefore no sign that it's stable. In the other limit, if its carbon can also become graphite with no barrier, which may be too easy, the precursor alone first goes on depositing at 375 °C in rev-vdW-DF2. Only bare C atoms and chains become graphite, so any other fragments can jam the face, and delay that by over 100 K.", "rev-vdW-DF2": 648.0, "r²SCAN+rVV10": 673.0, "optB88-vdW": 623.0}, {"member": "Ru(10-11)", "note": "No temperature can be given in RPBE. The precursor's carbon has no sink in the model's main runs, so any that stays shuts the face, and limits the growth by assumption. A lack of deposition by the precursor alone, or a window's upper end, is therefore no sign that it's stable. In the other limit, if its carbon can also become graphite with no barrier, which may be too easy, the precursor alone first goes on depositing at 325 °C in rev-vdW-DF2. Only bare C atoms and chains become graphite, so any other fragments can jam the face, and delay that by over 100 K.", "rev-vdW-DF2": 598.0, "r²SCAN+rVV10": 623.0, "optB88-vdW": 598.0}, {"member": "Ru(10-15)", "note": "In the model all sites are alike, and each fragment and top has the best place that was found, so on this face every site can act as the step's edge, and the terraces have no paths of their own. As the precursor lands, a ligand already lets go of much of its hold on the metal, so its binding includes that, and its first barriers aren't those of the whole molecule. Whether a search finds such a form is partly chance, and can make similar precursors' binding differ by over 2 eV. The precursor's carbon has no sink in the model's main runs, so any that stays shuts the face, and limits the growth by assumption. A lack of deposition by the precursor alone, or a window's upper end, is therefore no sign that it's stable. In the other limit, if its carbon can also become graphite with no barrier, which may be too easy, the precursor alone first goes on depositing at 300 °C in rev-vdW-DF2. Only bare C atoms and chains become graphite, so any other fragments can jam the face, and delay that by over 100 K.", "rev-vdW-DF2": 573.0, "r²SCAN+rVV10": 623.0, "optB88-vdW": 573.0, "RPBE": 573.0}], "agreement": {"margin": 25.0, "all methods but RPBE": {"on_each_member's_sign": {"agree": 3, "disagree": 0}, "on_each_pair's_order": {"agree": 1, "disagree": 0, "too_close_to_tell": 2}}, "all methods": {"on_each_member's_sign": {"agree": 3, "disagree": 0}, "on_each_pair's_order": {"agree": 1, "disagree": 0, "too_close_to_tell": 2}}, "r²SCAN+rVV10 against rev-vdW-DF2": {"on_each_member's_sign": {"agree": 3, "disagree": 0}, "on_each_pair's_order": {"agree": 2, "disagree": 0, "too_close_to_tell": 1}, "mean_difference": 33.3, "mean_absolute_difference_as_percent_of_the_mean_size": 5.5, "mean_absolute_difference_in_changes_between_members_as_percent_of_their_mean_size": 33.3}, "optB88-vdW against rev-vdW-DF2": {"on_each_member's_sign": {"agree": 3, "disagree": 0}, "on_each_pair's_order": {"agree": 1, "disagree": 0, "too_close_to_tell": 2}, "mean_difference": -8.33, "mean_absolute_difference_as_percent_of_the_mean_size": 1.4, "mean_absolute_difference_in_changes_between_members_as_percent_of_their_mean_size": 33.3}}}, {"quantity": "the width of the film's window of self-limited growth up to 400 °C, in K (25 for each temperature in it)", "methods_and_checks": ["Our own mean-field simulations of thermal ALD on one face of the film, every 25 °C from 50 to 650 °C, with rate constants from plane-wave DFT: rev-vdW-DF2's structures and vibrations, and each functional's single points. Doses are 10 Pa of the precursor for 2 s and 100 Pa of each co-reactant for 10 s. optB88-vdW is close kin to rev-vdW-DF2, and RPBE has no dispersion, which can give a molecule a false barrier to landing. The model has only the film's own surface and buries free carbon only where a quantity says so, so it can miss the decomposition that ends a real window. It assumes that by-products never return, so that an uphill cycle can run, that a dose of Si or B limits itself, and that just one layer of a compound film can react in a cycle, and mixes freely. It also assumes that H and a co-reactant's own species don't crowd the precursor's, though in DFT's layers they do. Many windows rest on that, so a note gives rev-vdW-DF2's value with shared crowding where it differs. Each cycle has its own list of steps, whose choice can change a carbon-bearing precursor's growth hundreds of times, and decide whether there is any. A full layer can jam, since a step's products need their whole size in it, which can give a false lack of growth. Growth can be very sensitive to those sizes: making one residue 7% smaller cut one cycle's a hundredfold, and giving fragments that differ only in H their own sizes, in place of one, moved some onsets by over 200 K, in several functionals alike. Growth counts as the film's where it's near its composition, the precursor doesn't go on depositing with its residues, and no one foreign solid stays favoured, with over one atom a nm² of its foreign elements on the face, through all the doses (in unlimited growth, the precursor's) of the last cycle, or of most of the last ones where they swing. One usually is after some dose, so a real film may be impure. Growth doesn't count as self-limited where a longer dose of the precursor, or of a co-reactant with Al or Zn, was found to raise the deposit steeply, to several layers. All four functionals put every checked deposition from a halide, a carbonyl or RuO4 too far uphill, by about half of its enthalpy's mean size, so a lack of growth, or etching, may be false even where they agree. This model missed our pass mark against published processes (70% of each outcome right, and temperatures within 50 K, better than guessing their median and 75% in order). So did an earlier version, whose cases guided its changes. It ran at its own doses, on flat faces, and is fitted to no case, but wasn't built blind to any. Growth counted, self-limited or not, at any temperature that the paper tried, unless one foreign solid stayed favoured. The figures are rev-vdW-DF2's. Its new cases are too few for a pass. Of 6 processes that grew the metal, it grew it in 3, but all of those are just old cases with one more dose. In 6 that grew an oxide or a nitride, it grew no metal, but nothing else either. For 7 precursors, its temperatures of decomposition were a mean 219 K from the published ones (42% of the absolute temperature; +162 K with its sign), or 120 K (23%; +40 K) if their carbon can become graphite, against 85 K for guessing their median. Many of the published ones are only upper bounds, and one is disputed. On the old cases, which are no test of the changes, it grew the metal in 19 of the 24 that did (RPBE in 4, and rev-vdW-DF2 in 2 if every adsorbate crowds every other), and wrongly in 3 of the 11 that didn't. It was off by 78 K (16%; +58 K) in 18 lowest reported temperatures of growth, against 47 K for guessing, and by 267 K (50%; +255 K) in 8 of decomposition, or 126 K (24%; +37 K) with graphite, against 86 K. Temperatures outside 50 to 650 °C count as those ends, and without graphite 9 of the 15 precursors didn't decompose below 650 °C. Most of the processes that grew the metal burn the ligands of Ru, Rh or Ir, and none confirms the model's growth from a chloride, or of a silicide or an aluminide. The model also missed our pass mark on published processes for Co, Cu, Ni, Pt, W and four nitrides, with no silicide or aluminide among them. They were listed beforehand, but the model was then changed after runs on closely related cycles, and a few weren't calculated. In rev-vdW-DF2 it grew the metal in 13 of 15 that did (7 if every adsorbate crowds every other, and 4 in RPBE), though two of those were only a Cu precursor's own decomposition. The count stayed at 13 until more of nitrogen's steps were added, which made it 14, but that came after these results had been seen, so the gain is no test. It grew the metal in just 2 of 12 more that had been set aside as poorer tests. It grew a conducting nitride in 2 of 10 that did, and only from 450 °C. Of 28 that gave an oxide, another nitride or nothing, it wrongly grew the conductor in 11 (4 with that crowding), and nothing in 14. With O₂ or O₃ as the only co-reactant, all 12 processes of Co, Cu, Ni and W really gave oxides, but it gave the metal in 7. It was off by a mean 122 K (23% of the absolute temperature; +89 K with its sign) in 11 lowest reported temperatures of growth, most of all on the nitrides, against 79 K for guessing their median. In 11 temperatures of decomposition, many only bounds and none on Cu or Ni, it was off by 264 K (51%; +264 K), or 135 K (26%; +84 K) with graphite, against 66 K. Those figures count as 650 °C the 2 that didn't grow below that, and the 7 that didn't decompose (1 with graphite)."], "members": [{"member": "Ru(0001)", "note": "The precursor's carbon has no sink in the model's main runs, so any that stays shuts the face, and limits the growth by assumption. A lack of deposition by the precursor alone, or a window's upper end, is therefore no sign that it's stable. In the other limit, if its carbon can also become graphite with no barrier, which may be too easy, the precursor alone first goes on depositing at 375 °C in rev-vdW-DF2. Only bare C atoms and chains become graphite, so any other fragments can jam the face, and delay that by over 100 K. At 400 and 500 °C in rev-vdW-DF2; 550 °C in r²SCAN+rVV10; 400 and 475 °C in optB88-vdW the cycles don't settle, but swing, and their mean is given. Such swings need the model's uniform layer, and may not be real.", "rev-vdW-DF2": 0.0, "r²SCAN+rVV10": 0.0, "optB88-vdW": 0.0, "RPBE": 0.0}, {"member": "Ru(10-11)", "note": "With shared crowding, 0 K. The precursor's own deposition leaves 0 K of rev-vdW-DF2's window if its carbon can also become graphite with no barrier. At 400 °C rev-vdW-DF2 favours solid C after RuCp2, by 0.86 eV an atom. The model keeps such atoms on top, for another dose to remove, so a real film may be less pure, or that solid. The precursor's carbon has no sink in the model's main runs, so any that stays shuts the face, and limits the growth by assumption. A lack of deposition by the precursor alone, or a window's upper end, is therefore no sign that it's stable. In the other limit, if its carbon can also become graphite with no barrier, which may be too easy, the precursor alone first goes on depositing at 325 °C in rev-vdW-DF2. Only bare C atoms and chains become graphite, so any other fragments can jam the face, and delay that by over 100 K.", "rev-vdW-DF2": 25.0, "r²SCAN+rVV10": 0.0, "optB88-vdW": 0.0, "RPBE": 0.0}, {"member": "Ru(10-15)", "note": "In the model all sites are alike, and each fragment and top has the best place that was found, so on this face every site can act as the step's edge, and the terraces have no paths of their own. As the precursor lands, a ligand already lets go of much of its hold on the metal, so its binding includes that, and its first barriers aren't those of the whole molecule. Whether a search finds such a form is partly chance, and can make similar precursors' binding differ by over 2 eV. The precursor's carbon has no sink in the model's main runs, so any that stays shuts the face, and limits the growth by assumption. A lack of deposition by the precursor alone, or a window's upper end, is therefore no sign that it's stable. In the other limit, if its carbon can also become graphite with no barrier, which may be too easy, the precursor alone first goes on depositing at 300 °C in rev-vdW-DF2. Only bare C atoms and chains become graphite, so any other fragments can jam the face, and delay that by over 100 K.", "rev-vdW-DF2": 0.0, "r²SCAN+rVV10": 0.0, "optB88-vdW": 0.0, "RPBE": 0.0}], "agreement": {"margin": 25.0, "all methods but RPBE": {"on_each_member's_sign": {"agree": 0, "disagree": 0, "too_close_to_tell": 3}, "on_each_pair's_order": {"agree": 0, "disagree": 0, "too_close_to_tell": 3}}, "all methods": {"on_each_member's_sign": {"agree": 0, "disagree": 0, "too_close_to_tell": 3}, "on_each_pair's_order": {"agree": 0, "disagree": 0, "too_close_to_tell": 3}}, "r²SCAN+rVV10 against rev-vdW-DF2": {"on_each_member's_sign": {"agree": 0, "disagree": 0, "too_close_to_tell": 3}, "on_each_pair's_order": {"agree": 0, "disagree": 0, "too_close_to_tell": 3}, "mean_difference": -8.33, "mean_absolute_difference_as_percent_of_the_mean_size": null, "mean_absolute_difference_in_changes_between_members_as_percent_of_their_mean_size": null}, "optB88-vdW against rev-vdW-DF2": {"on_each_member's_sign": {"agree": 0, "disagree": 0, "too_close_to_tell": 3}, "on_each_pair's_order": {"agree": 0, "disagree": 0, "too_close_to_tell": 3}, "mean_difference": -8.33, "mean_absolute_difference_as_percent_of_the_mean_size": null, "mean_absolute_difference_in_changes_between_members_as_percent_of_their_mean_size": null}, "RPBE against rev-vdW-DF2": {"on_each_member's_sign": {"agree": 0, "disagree": 0, "too_close_to_tell": 3}, "on_each_pair's_order": {"agree": 0, "disagree": 0, "too_close_to_tell": 3}, "mean_difference": -8.33, "mean_absolute_difference_as_percent_of_the_mean_size": null, "mean_absolute_difference_in_changes_between_members_as_percent_of_their_mean_size": null}}}]}